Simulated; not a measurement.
{"material": "I4₁22 CdAs₂(100) on P-1 In₄Sn₃O₁₂(001)", "family": "junctions of semiconductors and insulators", "design": {"substrate": "In4Sn3O12", "film": "CdAs2", "fit": 1}, "method": "One abrupt interface between two stoichiometric slabs in vacuum, at 0 K, with the film strained to the substrate. Indices are on the axes of each space group's standard setting. Each crystal was relaxed beforehand in r²SCAN+rVV10 in VASP. The learned potential PET-MAD ranked its faces and endings, and with D3 chose the arrangement, and but for magnetic metals and some other magnets set the film's thinning and inner displacements and each slab's far face, which DFT holds as they are. r²SCAN+rVV10 in our DFT code (PAW, 480 eV, dipole correction) relaxed up to 6 Å on each side of the interface, and the same atoms of each slab alone, for up to three pairs of endings. The values are those of the pair with the highest work of separation less the cost of its two cuts, which is the potential's less what the bare slabs gain in DFT. Band edges are those of the unstrained bulk crystals in HSE06, plus any spin–orbit shift from r²SCAN in VASP, lined up by the atoms' potentials in each slab's middle, and followed to the interface along any field there.", "check_against_measurements": {"summary": "The valence offsets were compared with published measurements on 103 pairs, whatever face was measured, and the conduction offsets on 40, many of them derived from measured gaps. They were 0.91 and 0.93 eV off (root mean square). Half of the valence offsets were within 0.38 eV, but 19 missed by over 1 eV, and the worst by 3.9 eV. Sorted afterwards, those with a face that is said to be made neutral by a partly filled plane, or with a warning of a field, did no better than predicting no change, and those with a gap of over 6 eV were about 1.2 eV off. The work and the dipole are unchecked. About a fifth of the library was added after this comparison: most of its magnets, ordered alloys and semimetals, every crystal of over 24 atoms, and those with Pr, Nd or a noble gas.", "properties": {"valence offset": {"bar": "missed, with a mean error in a change of 0.92 eV, against a bar of 0.35 and 1.76 for predicting no change", "least_change_taken_as_resolved": "0.95 eV"}, "conduction offset": {"bar": "missed, with a mean error in a change of 0.70 eV, against a bar of 0.35 and 1.42 for predicting no change", "least_change_taken_as_resolved": "0.95 eV"}}}, "known_limit": "Our DFT code often warns that a k-mesh, which is shifted off Γ, lacks the crystal's symmetry. For 107 bulk crystals with that warning, the HSE06 gaps were within 0.1 eV of VASP's. Its effect on the slabs is untested.", "warnings": ["Only those faces of In₄Sn₃O₁₂ that have small cells were tried, so it may have one of lower energy.", "In₄Sn₃O₁₂ is an ordered cell, which stands for a crystal whose mixed atoms are usually disordered.", "Nothing tests how far the two crystals would react in time, or whether this interface could be grown. Other faces, endings or oxygen contents can give very different values."], "caution": "Some of these results are doubtful; see the notes after them.", "substrate": {"formula": "In4Sn3O12", "space_group": "P-1", "lattice_lengths_A": [6.178, 6.266, 12.492], "face": "(001)", "cells_in_the_ending": 1, "outer_planes_before_relaxing": "InO, O at 0.5 Å, SnO at 1.3 Å, InO₂ at 1.9 Å (the cut goes through a plane of InO₂, and leaves it partly filled, with InO)", "on_the_relaxed_bare_face": "each element's outermost atom lies at a depth of 0.0 Å for O, 0.6 Å for In and 1.4 Å for Sn", "hse06_gap_eV": 2.78, "r2scan_rvv10_gap_without_spin_orbit_coupling_eV": 1.78, "spin_orbit_coupling_included": true, "bare_ionisation_energy_eV": 8.51, "bare_electron_affinity_eV": 5.73}, "film": {"formula": "CdAs2", "space_group": "I4_122", "lattice_lengths_A": [7.997, 7.997, 4.701], "face": "(100)", "cells_in_the_ending": 1, "outer_planes_before_relaxing": "Cd, As at 0.5 Å, As₂ at 2.0 Å (the cut goes through a plane of Cd₂, and leaves it partly filled, with Cd)", "on_the_relaxed_bare_face": "each element's outermost atom lies at a depth of 0.0 Å for Cd and 0.0 Å for As", "note": "The lattice lengths are the unstrained crystal's, and the bare levels the strained film's.", "hse06_gap_eV": 0.91, "r2scan_rvv10_gap_without_spin_orbit_coupling_eV": 0.6, "spin_orbit_coupling_included": true, "bare_ionisation_energy_eV": 4.52, "bare_electron_affinity_eV": 3.62}, "fit": "2 cells of CdAs₂(100) on 2 of In₄Sn₃O₁₂(001), with [010] along [110], in 76.4 Å² and 224 atoms; the film is strained by +1.5% and +0.1% in the plane and −1.0% along its normal", "values": {"valence_offset_eV": 2.74, "conduction_offset_eV": 0.87, "work_of_separation_J_per_m2": 1.06, "shortest_distance_across_A": 1.82, "interface_dipole_eV": -1.25, "alignment": "staggered (type II), with the lower conduction edge in In₄Sn₃O₁₂ and the higher valence edge in CdAs₂"}, "standard_errors": {"work_of_separation_J_per_m2": 0.06, "valence_offset_eV": 0.23, "conduction_offset_eV": 0.23, "interface_dipole_eV": 0.34, "shortest_distance_across_A": 0.17}, "definitions": {"valence_offset_eV": "The film's valence edge less the substrate's.", "conduction_offset_eV": "The film's conduction edge less the substrate's.", "work_of_separation_J_per_m2": "The energy to part the interface into two relaxed slabs, with the film still strained.", "shortest_distance_across_A": "The shortest distance between an atom of the substrate and one of the film.", "interface_dipole_eV": "How far joining raises the film's levels against the substrate's, from where a common vacuum level puts them.", "standard_errors": "Rough allowances for tied endings, a field in a slab, charge in r²SCAN's bands or a semimetal's gap on the k-mesh. They aren't statistical, and leave out the method's own error."}, "search": ["the learned potential PET-MAD, with D3's dispersion, relaxed 48 placings of 3 pairs of endings, and has a work of separation of 1.22 J/m² for this one", "In₄Sn₃O₁₂ ends, before relaxing and in one cell of its face, in InO, O at 0.5 Å, SnO at 1.3 Å, InO₂ at 1.9 Å (the cut goes through a plane of InO₂, and leaves it partly filled, with InO)", "CdAs₂ ends, before relaxing and in one cell of its face, in Cd, As at 0.5 Å, As₂ at 2.0 Å (the cut goes through a plane of Cd₂, and leaves it partly filled, with Cd)", "CdAs₂ is chiral, and the search may have laid it in either hand"], "other_endings": ["in the same DFT with In₄Sn₃O₁₂ ending in SnO₂, InO at 0.6 Å, O at 1.4 Å, InO at 1.9 Å, which ranks 0.01 J/m² behind: valence offset +2.95 eV, conduction offset +1.08 eV, dipole −0.70 eV and work of separation 0.94 J/m², with a bare ionisation energy of 8.17 eV for In₄Sn₃O₁₂ and Cd–O nearest across (its joined cell's furthest atom, of Cd, moved 1.08 Å; less sure, for charge in r²SCAN's own bands)", "in the same DFT with In₄Sn₃O₁₂ ending in InO₂, SnO at 0.7 Å, O at 1.5 Å, InO at 1.9 Å, which ranks 0.08 J/m² behind: valence offset +2.97 eV, conduction offset +1.10 eV, dipole −0.77 eV and work of separation 0.99 J/m², with a bare ionisation energy of 8.27 eV for In₄Sn₃O₁₂ and Cd–O nearest across (its joined cell's furthest atom, of Cd, moved 1.07 Å; less sure, for charge in r²SCAN's own bands)", "another pair of endings ties with the first, in this ranking or in the potential's alone, so its values could have come first"], "bonding": "shortest distance across 1.82 Å (As–O, the film's atom first); contacts within 1.17 times their covalent radii and 0.7 Å of both atoms' shortest: As–O 1.3 per nm² at 1.82 Å, Cd–O 3.9 per nm² at 2.23–2.29 Å, As–In 1.3 per nm² at 2.66 Å, Cd–In 1.3 per nm² at 2.85 Å", "structure": {"cell_A": [[5.167, 6.184, 0.0], [-7.189, 6.184, 0.0], [0.0, 0.0, 61.44]], "symbols": "O Sn O O In O In O Sn O O O O Sn O In O In O O Sn O O In O O Sn In O O O O In Sn O O In O O Sn O O In O In O Sn O O O O Sn O In O In O O Sn O O In O O Sn In O O O O In Sn O O In O O Sn O O In O In O Sn O O O O Sn O In O In O O Sn O O In O O Sn In O O O O In Sn O O In O O Sn O O In O In O Sn O O O O Sn O In O In O O Sn O O In O O Sn In O O O O In Sn O O In O Cd As As As As Cd Cd As As As As Cd Cd As As As As Cd Cd As As As As Cd Cd As As As As Cd Cd As As As As Cd Cd As As As As Cd Cd As As As As Cd Cd As As As As Cd Cd As As As As Cd Cd As As As As Cd Cd As As As As Cd", "substrate_atoms": 152, "positions_from_the_learned_potential_A": [[3.1, 6.32, 6.64], [-3.0, 8.09, 7.39], [-2.39, 9.96, 7.54], [-4.88, 8.78, 7.42], [2.4, 4.72, 7.82], [0.56, 5.73, 8.2], [-5.89, 7.66, 8.98], [-1.86, 7.79, 9.02], [-0.6, 4.45, 9.38], [3.56, 5.1, 9.55], [1.19, 3.54, 9.64], [-4.29, 7.72, 10.5], [-6.66, 6.22, 10.61], [-2.49, 6.83, 10.73], [-2.27, 9.67, 11.13], [2.75, 3.62, 11.19], [2.52, 5.56, 11.98], [-5.51, 6.76, 12.29], [1.41, 2.71, 12.55], [-1.88, 7.4, 12.62], [-0.5, 3.19, 13.06], [-0.28, 5.2, 13.44], [-3.45, 9.75, 13.69], [3.54, 5.77, 13.88], [-4.48, 7.01, 14.19], [0.32, 2.93, 14.95], [-4.79, 8.86, 15.0], [0.42, 5.59, 15.48], [2.31, 4.69, 15.66], [-1.66, 6.21, 15.66], [-5.54, 7.51, 16.56], [-3.33, 9.03, 16.56], [-1.44, 8.13, 16.74], [3.76, 4.86, 17.22], [-0.33, 4.61, 17.27], [-2.72, 6.71, 18.03], [-4.57, 7.95, 18.35], [2.43, 3.97, 18.53], [0.27, 2.34, 18.78], [0.49, 4.35, 19.16], [-5.32, 6.32, 19.6], [-2.43, 11.01, 19.67], [-1.69, 6.97, 19.93], [-3.55, 8.16, 20.25], [-3.77, 10.1, 21.02], [1.24, 4.09, 21.08], [-4.7, 6.85, 21.53], [0.48, 1.33, 21.63], [3.3, 6.0, 21.67], [-2.24, 10.14, 22.63], [-4.58, 8.62, 22.67], [0.6, 3.1, 22.77], [0.83, 5.86, 23.22], [4.83, 6.03, 23.28], [-1.57, 7.97, 24.05], [-3.43, 9.17, 24.36], [3.49, 5.13, 24.63], [1.21, 3.63, 24.7], [1.57, 5.61, 25.13], [-4.38, 7.62, 25.51], [-0.34, 6.01, 25.86], [0.5, 1.98, 25.89], [-2.44, 9.36, 26.31], [2.35, 5.2, 27.03], [-2.77, 11.24, 26.96], [-3.66, 7.9, 27.61], [-1.75, 7.1, 27.86], [1.47, 2.3, 27.7], [-3.53, 9.82, 28.82], [-0.22, 5.23, 28.8], [1.63, 4.22, 28.79], [0.66, 0.99, 29.14], [-4.5, 6.68, 29.46], [0.56, 2.82, 30.08], [-2.18, 10.37, 30.43], [-1.21, 6.77, 30.88], [-3.08, 6.32, 6.64], [-1.98, 1.91, 7.39], [-1.38, 3.78, 7.54], [1.3, 8.78, 7.42], [-3.78, 4.72, 7.82], [-5.62, 5.73, 8.2], [0.29, 7.66, 8.98], [-0.85, 1.6, 9.02], [-1.61, 10.64, 9.38], [-2.62, 5.1, 9.55], [0.18, 9.73, 9.64], [1.88, 7.72, 10.5], [-0.49, 6.22, 10.61], [3.69, 6.83, 10.73], [-1.26, 3.48, 11.13], [-3.43, 3.62, 11.19], [-3.66, 5.56, 11.98], [0.67, 6.76, 12.29], [0.4, 8.9, 12.55], [-0.87, 1.21, 12.62], [-1.51, 9.38, 13.06], [-1.29, 11.39, 13.44], [-2.44, 3.56, 13.69], [-2.63, 5.77, 13.88], [1.7, 7.01, 14.19], [-0.7, 9.11, 14.95], [1.39, 8.86, 15.0], [-5.76, 5.59, 15.48], [-3.87, 4.69, 15.66], [4.52, 6.21, 15.66], [0.64, 7.51, 16.56], [-2.32, 2.85, 16.56], [-0.43, 1.95, 16.74], [-2.41, 4.86, 17.22], [-1.34, 10.79, 17.27], [3.46, 6.71, 18.03], [1.61, 7.95, 18.35], [-3.75, 3.97, 18.53], [-0.74, 8.52, 18.78], [-0.52, 10.53, 19.16], [0.86, 6.32, 19.6], [-1.42, 4.83, 19.67], [-0.68, 0.78, 19.93], [2.63, 8.16, 20.25], [-2.76, 3.92, 21.02], [0.23, 10.27, 21.08], [1.47, 6.85, 21.53], [-0.53, 7.51, 21.63], [-2.87, 6.0, 21.67], [-1.23, 3.95, 22.63], [1.6, 8.62, 22.67], [-0.41, 9.29, 22.77], [-5.35, 5.86, 23.22], [-1.34, 6.03, 23.28], [-0.55, 1.79, 24.05], [-2.42, 2.99, 24.36], [-2.69, 5.13, 24.63], [0.2, 9.81, 24.7], [-4.59, 5.63, 25.1], [1.85, 7.6, 25.56], [-6.54, 5.98, 25.74], [-0.54, 8.2, 25.91], [-1.37, 3.25, 26.34], [-3.74, 5.48, 27.0], [-1.66, 5.1, 27.15], [2.5, 8.09, 27.61], [-0.86, 0.88, 27.75], [0.43, 8.72, 27.66], [-2.49, 3.88, 28.71], [-1.37, 11.34, 28.46], [-4.54, 4.5, 28.73], [-0.23, 7.42, 29.2], [1.77, 7.13, 29.45], [-0.38, 9.32, 30.12], [-1.23, 3.97, 30.51], [-6.89, 6.24, 30.92], [-3.56, 6.5, 54.8], [0.4, 0.88, 54.74], [3.59, 6.89, 53.31], [-5.07, 7.73, 53.11], [-5.07, 5.68, 51.73], [-2.6, 11.57, 51.33], [1.06, 3.09, 51.06], [-2.47, 8.9, 50.75], [-4.32, 8.51, 49.23], [2.99, 6.19, 49.23], [2.93, 4.26, 47.72], [-3.31, 6.95, 47.25], [-1.62, 10.83, 47.24], [0.35, 1.16, 46.8], [3.65, 6.96, 45.27], [-4.98, 7.73, 45.27], [-5.05, 5.8, 43.77], [-2.52, 11.59, 43.29], [1.18, 3.1, 43.29], [-2.46, 8.89, 42.84], [-4.32, 8.51, 41.31], [2.99, 6.19, 41.31], [2.93, 4.26, 39.81], [-3.31, 6.95, 39.33], [-1.62, 10.83, 39.33], [0.35, 1.16, 38.88], [3.65, 6.96, 37.35], [-4.98, 7.73, 37.35], [-5.02, 5.8, 35.87], [-2.47, 11.51, 35.4], [1.13, 3.2, 35.47], [-2.51, 8.82, 34.86], [-4.5, 8.69, 33.42], [3.18, 6.17, 33.4], [2.75, 4.35, 31.88], [-4.9, 6.9, 31.64], [0.03, 3.41, 54.8], [-3.2, 3.97, 54.74], [-0.0, 9.98, 53.31], [-1.47, 4.64, 53.11], [-1.48, 2.59, 51.73], [0.99, 8.48, 51.33], [-2.53, 6.18, 51.06], [1.13, 5.81, 50.75], [-0.73, 5.42, 49.23], [-0.6, 9.28, 49.23], [-0.67, 7.35, 47.72], [0.28, 3.86, 47.25], [1.97, 7.74, 47.24], [-3.25, 4.26, 46.8], [0.06, 10.06, 45.27], [-1.39, 4.64, 45.27], [-1.45, 2.71, 43.77], [1.07, 8.5, 43.29], [-2.41, 6.2, 43.29], [1.13, 5.8, 42.84], [-0.73, 5.42, 41.31], [-0.6, 9.28, 41.31], [-0.67, 7.35, 39.81], [0.28, 3.86, 39.33], [1.97, 7.74, 39.33], [-3.25, 4.26, 38.88], [0.06, 10.06, 37.35], [-1.39, 4.64, 37.35], [-1.49, 2.71, 35.87], [1.03, 8.61, 35.23], [-2.38, 6.17, 35.3], [1.29, 5.89, 34.99], [-0.58, 5.29, 33.54], [-0.73, 9.34, 33.31], [-0.14, 7.23, 32.25], [2.44, 7.98, 31.44]], "relaxed_positions_A": [[3.1, 6.32, 6.64], [-3.0, 8.09, 7.39], [-2.39, 9.96, 7.54], [-4.88, 8.78, 7.42], [2.4, 4.72, 7.82], [0.56, 5.73, 8.2], [-5.89, 7.66, 8.98], [-1.86, 7.79, 9.02], [-0.6, 4.45, 9.38], [3.56, 5.1, 9.55], [1.19, 3.54, 9.64], [-4.29, 7.72, 10.5], [-6.66, 6.22, 10.61], [-2.49, 6.83, 10.73], [-2.27, 9.67, 11.13], [2.75, 3.62, 11.19], [2.52, 5.56, 11.98], [-5.51, 6.76, 12.29], [1.41, 2.71, 12.55], [-1.88, 7.4, 12.62], [-0.5, 3.19, 13.06], [-0.28, 5.2, 13.44], [-3.45, 9.75, 13.69], [3.54, 5.77, 13.88], [-4.48, 7.01, 14.19], [0.32, 2.93, 14.95], [-4.79, 8.86, 15.0], [0.42, 5.59, 15.48], [2.31, 4.69, 15.66], [-1.66, 6.21, 15.66], [-5.54, 7.51, 16.56], [-3.33, 9.03, 16.56], [-1.44, 8.13, 16.74], [3.76, 4.86, 17.22], [-0.33, 4.61, 17.27], [-2.72, 6.71, 18.03], [-4.57, 7.95, 18.35], [2.43, 3.97, 18.53], [0.27, 2.34, 18.78], [0.49, 4.35, 19.16], [-5.32, 6.32, 19.6], [-2.43, 11.01, 19.67], [-1.69, 6.97, 19.93], [-3.55, 8.16, 20.25], [-3.77, 10.1, 21.02], [1.24, 4.09, 21.08], [-4.7, 6.85, 21.53], [0.48, 1.33, 21.63], [3.3, 6.0, 21.67], [-2.24, 10.14, 22.63], [-4.58, 8.62, 22.67], [0.6, 3.1, 22.77], [0.83, 5.86, 23.22], [4.83, 6.03, 23.28], [-1.57, 7.97, 24.05], [-3.43, 9.17, 24.36], [3.49, 5.13, 24.63], [1.21, 3.63, 24.7], [1.58, 5.61, 25.15], [-4.38, 7.62, 25.5], [-0.34, 6.0, 25.81], [0.49, 1.98, 25.92], [-2.43, 9.37, 26.29], [2.37, 5.22, 27.03], [-2.76, 11.23, 27.02], [-3.65, 7.93, 27.63], [-1.72, 7.14, 27.8], [1.49, 2.33, 27.7], [-3.47, 9.89, 28.77], [-0.2, 5.27, 28.76], [1.66, 4.27, 28.85], [0.7, 1.02, 29.16], [-4.44, 6.72, 29.42], [0.53, 2.86, 30.06], [-2.14, 10.38, 30.5], [-1.29, 6.84, 30.81], [-3.08, 6.32, 6.64], [-1.98, 1.91, 7.39], [-1.38, 3.78, 7.54], [1.3, 8.78, 7.42], [-3.78, 4.72, 7.82], [-5.62, 5.73, 8.2], [0.29, 7.66, 8.98], [-0.85, 1.6, 9.02], [-1.61, 10.64, 9.38], [-2.62, 5.1, 9.55], [0.18, 9.73, 9.64], [1.88, 7.72, 10.5], [-0.49, 6.22, 10.61], [3.69, 6.83, 10.73], [-1.26, 3.48, 11.13], [-3.43, 3.62, 11.19], [-3.66, 5.56, 11.98], [0.67, 6.76, 12.29], [0.4, 8.9, 12.55], [-0.87, 1.21, 12.62], [-1.51, 9.38, 13.06], [-1.29, 11.39, 13.44], [-2.44, 3.56, 13.69], [-2.63, 5.77, 13.88], [1.7, 7.01, 14.19], [-0.7, 9.11, 14.95], [1.39, 8.86, 15.0], [-5.76, 5.59, 15.48], [-3.87, 4.69, 15.66], [4.52, 6.21, 15.66], [0.64, 7.51, 16.56], [-2.32, 2.85, 16.56], [-0.43, 1.95, 16.74], [-2.41, 4.86, 17.22], [-1.34, 10.79, 17.27], [3.46, 6.71, 18.03], [1.61, 7.95, 18.35], [-3.75, 3.97, 18.53], [-0.74, 8.52, 18.78], [-0.52, 10.53, 19.16], [0.86, 6.32, 19.6], [-1.42, 4.83, 19.67], [-0.68, 0.78, 19.93], [2.63, 8.16, 20.25], [-2.76, 3.92, 21.02], [0.23, 10.27, 21.08], [1.47, 6.85, 21.53], [-0.53, 7.51, 21.63], [-2.87, 6.0, 21.67], [-1.23, 3.95, 22.63], [1.6, 8.62, 22.67], [-0.41, 9.29, 22.77], [-5.35, 5.86, 23.22], [-1.34, 6.03, 23.28], [-0.55, 1.79, 24.05], [-2.42, 2.99, 24.36], [-2.69, 5.13, 24.63], [0.2, 9.81, 24.7], [-4.59, 5.62, 25.13], [1.86, 7.6, 25.54], [-6.55, 5.97, 25.72], [-0.55, 8.19, 25.93], [-1.36, 3.26, 26.32], [-3.7, 5.46, 27.0], [-1.62, 5.1, 27.17], [2.52, 8.09, 27.61], [-0.83, 0.89, 27.74], [0.47, 8.73, 27.65], [-2.46, 3.88, 28.72], [-1.3, 11.39, 28.44], [-4.5, 4.52, 28.74], [-0.21, 7.44, 29.19], [1.78, 7.09, 29.42], [-0.34, 9.35, 30.08], [-1.25, 3.96, 30.57], [-6.78, 6.24, 30.92], [-3.57, 6.49, 54.77], [0.39, 0.87, 54.71], [3.59, 6.88, 53.28], [-5.07, 7.72, 53.08], [-5.08, 5.67, 51.71], [-2.61, 11.56, 51.3], [1.05, 3.08, 51.03], [-2.47, 8.89, 50.72], [-4.33, 8.5, 49.2], [2.99, 6.18, 49.2], [2.92, 4.24, 47.7], [-3.32, 6.94, 47.22], [-1.63, 10.82, 47.22], [0.34, 1.15, 46.78], [3.64, 6.95, 45.25], [-4.99, 7.72, 45.24], [-5.05, 5.79, 43.74], [-2.53, 11.58, 43.26], [1.18, 3.09, 43.26], [-2.47, 8.88, 42.82], [-4.33, 8.5, 41.29], [2.99, 6.18, 41.28], [2.92, 4.24, 39.78], [-3.32, 6.94, 39.3], [-1.63, 10.82, 39.3], [0.34, 1.15, 38.86], [3.64, 6.95, 37.33], [-4.99, 7.72, 37.33], [-5.03, 5.79, 35.82], [-2.47, 11.52, 35.39], [1.13, 3.19, 35.48], [-2.48, 8.83, 34.86], [-4.48, 8.65, 33.43], [3.19, 6.16, 33.37], [2.76, 4.32, 31.86], [-4.76, 6.88, 31.62], [0.03, 3.4, 54.77], [-3.2, 3.96, 54.71], [-0.01, 9.97, 53.28], [-1.48, 4.63, 53.08], [-1.48, 2.58, 51.71], [0.98, 8.47, 51.3], [-2.54, 6.17, 51.03], [1.12, 5.79, 50.72], [-0.74, 5.41, 49.2], [-0.61, 9.27, 49.2], [-0.67, 7.34, 47.7], [0.28, 3.85, 47.22], [1.97, 7.73, 47.22], [-3.25, 4.24, 46.78], [0.05, 10.04, 45.25], [-1.39, 4.63, 45.24], [-1.46, 2.7, 43.74], [1.06, 8.48, 43.26], [-2.42, 6.18, 43.26], [1.13, 5.79, 42.82], [-0.74, 5.41, 41.29], [-0.61, 9.27, 41.28], [-0.67, 7.34, 39.78], [0.28, 3.85, 39.3], [1.97, 7.73, 39.3], [-3.25, 4.24, 38.86], [0.05, 10.04, 37.33], [-1.39, 4.63, 37.33], [-1.49, 2.7, 35.82], [1.02, 8.57, 35.24], [-2.39, 6.14, 35.27], [1.25, 5.83, 34.92], [-0.65, 5.28, 33.44], [-0.72, 9.36, 33.29], [-0.2, 7.26, 32.22], [2.39, 7.91, 31.47]], "largest_force_eV_per_A": 0.056}, "notes_on_the_results": {"warnings": ["In₄Sn₃O₁₂'s bare levels, and so the dipole, are those of its partly filled plane, and may be far from a real surface's. So may the line-up, where the crystals hardly bond.", "CdAs₂'s bare levels, and so the dipole, are those of its partly filled plane, and may be far from a real surface's. So may the line-up, where the crystals hardly bond.", "In r²SCAN's narrower gaps the two crystals' bands overlap, so charge that passes between them may make the offsets too small.", "The joined cell has rearranged, moving an atom of Cd in CdAs₂ by 3.0 Å, and another search could end elsewhere.", "The crystals have begun to react or mix, and the values include that. These atoms have lost at least half of their shortest bonds to their own crystal, and are bonded to the other: 1 O of In₄Sn₃O₁₂ (from In to As) and 1 Cd of CdAs₂ (from As to O)."]}, "run_times": ["structure search with the learned potential PET-MAD and D3 (224 atoms): 1,092 s on 16 vCPUs (AMD EPYC).", "r²SCAN+rVV10 potentials and edges of a bulk crystal in our DFT code, 2 runs (6 to 38 atoms): 7 to 14 s each on 16 vCPUs (AMD EPYC).", "HSE06 band edges of a bulk crystal in our DFT code (38 atoms): 17 s on 60 vCPUs (AMD EPYC).", "HSE06 band edges of a bulk crystal in our DFT code (6 atoms): 24 s on 16 vCPUs (AMD EPYC).", "r²SCAN+rVV10 relaxation of a slab in our DFT code, 7 runs (72 to 224 atoms): 108 to 1,046 s each on 16 vCPUs (AMD EPYC, Intel Xeon).", "r²SCAN+rVV10 single point of a slab in our DFT code, 7 runs (72 to 224 atoms): 73 to 481 s each on 16 vCPUs (AMD EPYC, Intel Xeon)."]}